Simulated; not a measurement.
{"series": "Diffusion of Ni along the Σ9 (221)[1-10] symmetric tilt boundary of metals", "what_changes": "the host", "about": "These values are gathered from the members' own records, and the series may have further members that aren't given here. A pair of members is compared in the methods that have both. The methods disagree on it if two put it in opposite orders, each by more than any stated margin, and it's otherwise too close to tell if one is within that margin. Signs are counted likewise. A percentage is null where the mean size is within the margin. Agreement between methods doesn't show that they're right.", "quantities": [{"quantity": "activation energy in the easiest direction, in eV", "methods_and_checks": ["r²SCAN forms and saddles in the DFT code, from a learned potential's search, with the other methods as single points on those structures, scaled to their own lattices. They're at 0 K, with one defect in a small periodic cell. Each activation energy counts from the lowest state in its own cell, so a boundary that binds the mover can have a higher one than the crystal and still carry more. H, B, C, N and O were made to travel only as interstitials. This sort missed its lab check, of activation energies in metals. Differences between guests in one metal were off by 0.41 eV, or 148% of their measured size. Differences between metals' self-diffusion were off by 0.50 eV, or 54% of their measured size. Most guests' measurements are of the triple product, which includes segregation, and were compared with the route's top over the guest in the perfect crystal. The median of three of our higher-energy boundaries stood for a polycrystal. Each was taken in its easiest direction, though a real polycrystal needs the harder ones too."], "members": [{"member": "Al (fcc)", "r²SCAN": 0.74, "PBEsol": 0.64, "RPBE": 0.6}, {"member": "Cu (fcc)", "r²SCAN": 1.16, "PBEsol": 1.16, "RPBE": 0.99}, {"member": "Rh (fcc)", "r²SCAN": 1.7, "PBEsol": 1.89, "RPBE": 1.64}, {"member": "Ag (fcc)", "note": "For Ni in place of Ag, with one Ag vacancy, at the boundary: in this narrow cell it can travel through its periodic image, by a closed row of displaced atoms or by leaving a part of itself behind, which is no lone defect's route. Such forms, and the hops whose proposed paths do so, were set aside. ", "r²SCAN": 0.71, "PBEsol": 0.85, "RPBE": 0.64}], "agreement": {"margin": 0.05, "all methods": {"on_each_member's_sign": {"agree": 4, "disagree": 0}, "on_each_pair's_order": {"agree": 5, "disagree": 0, "too_close_to_tell": 1}}, "PBEsol against r²SCAN": {"on_each_member's_sign": {"agree": 4, "disagree": 0}, "on_each_pair's_order": {"agree": 5, "disagree": 0, "too_close_to_tell": 1}, "mean_difference": 0.0575, "mean_absolute_difference_as_percent_of_the_mean_size": 10.0, "mean_absolute_difference_in_changes_between_members_as_percent_of_their_mean_size": 29.8}, "RPBE against r²SCAN": {"on_each_member's_sign": {"agree": 4, "disagree": 0}, "on_each_pair's_order": {"agree": 5, "disagree": 0, "too_close_to_tell": 1}, "mean_difference": -0.11, "mean_absolute_difference_as_percent_of_the_mean_size": 10.2, "mean_absolute_difference_in_changes_between_members_as_percent_of_their_mean_size": 11.8}}}, {"quantity": "segregation energy of the lowest state, in eV (negative where it's bound)", "methods_and_checks": ["r²SCAN forms and saddles in the DFT code, from a learned potential's search, with the other methods as single points on those structures, scaled to their own lattices. They're at 0 K, with one defect in a small periodic cell. Each activation energy counts from the lowest state in its own cell, so a boundary that binds the mover can have a higher one than the crystal and still carry more. H, B, C, N and O were made to travel only as interstitials. This sort missed its lab check, of activation energies in metals. Differences between guests in one metal were off by 0.41 eV, or 148% of their measured size. Differences between metals' self-diffusion were off by 0.50 eV, or 54% of their measured size. Most guests' measurements are of the triple product, which includes segregation, and were compared with the route's top over the guest in the perfect crystal. The median of three of our higher-energy boundaries stood for a polycrystal. Each was taken in its easiest direction, though a real polycrystal needs the harder ones too."], "members": [{"member": "Al (fcc)", "r²SCAN": -0.76, "PBEsol": -0.81, "RPBE": -0.67}, {"member": "Cu (fcc)", "r²SCAN": 0.0, "PBEsol": 0.0, "RPBE": 0.0}, {"member": "Rh (fcc)", "r²SCAN": -0.1, "PBEsol": -0.18, "RPBE": -0.13}, {"member": "Ag (fcc)", "note": "For Ni in place of Ag, with one Ag vacancy, at the boundary: in this narrow cell it can travel through its periodic image, by a closed row of displaced atoms or by leaving a part of itself behind, which is no lone defect's route. Such forms, and the hops whose proposed paths do so, were set aside. ", "r²SCAN": -0.05, "PBEsol": -0.05, "RPBE": -0.04}], "agreement": {"margin": 0.05, "all methods": {"on_each_member's_sign": {"agree": 2, "disagree": 0, "too_close_to_tell": 2}, "on_each_pair's_order": {"agree": 4, "disagree": 0, "too_close_to_tell": 2}}, "PBEsol against r²SCAN": {"on_each_member's_sign": {"agree": 2, "disagree": 0, "too_close_to_tell": 2}, "on_each_pair's_order": {"agree": 4, "disagree": 0, "too_close_to_tell": 2}, "mean_difference": -0.0325, "mean_absolute_difference_as_percent_of_the_mean_size": 14.3, "mean_absolute_difference_in_changes_between_members_as_percent_of_their_mean_size": 12.4}, "RPBE against r²SCAN": {"on_each_member's_sign": {"agree": 2, "disagree": 0, "too_close_to_tell": 2}, "on_each_pair's_order": {"agree": 4, "disagree": 0, "too_close_to_tell": 2}, "mean_difference": 0.0175, "mean_absolute_difference_as_percent_of_the_mean_size": 14.3, "mean_absolute_difference_in_changes_between_members_as_percent_of_their_mean_size": 15.9}}}, {"quantity": "activation energy in the easiest direction less the perfect crystal's, in eV", "methods_and_checks": ["r²SCAN forms and saddles in the DFT code, from a learned potential's search, with the other methods as single points on those structures, scaled to their own lattices. They're at 0 K, with one defect in a small periodic cell. Each activation energy counts from the lowest state in its own cell, so a boundary that binds the mover can have a higher one than the crystal and still carry more. H, B, C, N and O were made to travel only as interstitials. This sort missed its lab check, of activation energies in metals. Differences between guests in one metal were off by 0.41 eV, or 148% of their measured size. Differences between metals' self-diffusion were off by 0.50 eV, or 54% of their measured size. Most guests' measurements are of the triple product, which includes segregation, and were compared with the route's top over the guest in the perfect crystal. The median of three of our higher-energy boundaries stood for a polycrystal. Each was taken in its easiest direction, though a real polycrystal needs the harder ones too."], "members": [{"member": "Al (fcc)", "r²SCAN": -1.01, "PBEsol": -0.98, "RPBE": -0.85}, {"member": "Cu (fcc)", "r²SCAN": -1.12, "PBEsol": -1.22, "RPBE": -0.98}, {"member": "Rh (fcc)", "r²SCAN": -1.73, "PBEsol": -1.88, "RPBE": -1.55}, {"member": "Ag (fcc)", "note": "For Ni in place of Ag, with one Ag vacancy, at the boundary: in this narrow cell it can travel through its periodic image, by a closed row of displaced atoms or by leaving a part of itself behind, which is no lone defect's route. Such forms, and the hops whose proposed paths do so, were set aside. ", "r²SCAN": -0.93, "PBEsol": -1.15, "RPBE": -0.82}], "agreement": {"margin": 0.05, "all methods": {"on_each_member's_sign": {"agree": 4, "disagree": 0}, "on_each_pair's_order": {"agree": 5, "disagree": 1}}, "PBEsol against r²SCAN": {"on_each_member's_sign": {"agree": 4, "disagree": 0}, "on_each_pair's_order": {"agree": 5, "disagree": 1}, "mean_difference": -0.11, "mean_absolute_difference_as_percent_of_the_mean_size": 10.4, "mean_absolute_difference_in_changes_between_members_as_percent_of_their_mean_size": 31.9}, "RPBE against r²SCAN": {"on_each_member's_sign": {"agree": 4, "disagree": 0}, "on_each_pair's_order": {"agree": 5, "disagree": 0, "too_close_to_tell": 1}, "mean_difference": 0.148, "mean_absolute_difference_as_percent_of_the_mean_size": 12.3, "mean_absolute_difference_in_changes_between_members_as_percent_of_their_mean_size": 9.2}}}, {"quantity": "activation energy of that mover's dilute flux in the easiest direction less the perfect crystal's, in eV (with the segregation energy counted)", "methods_and_checks": ["r²SCAN forms and saddles in the DFT code, from a learned potential's search, with the other methods as single points on those structures, scaled to their own lattices. They're at 0 K, with one defect in a small periodic cell. Each activation energy counts from the lowest state in its own cell, so a boundary that binds the mover can have a higher one than the crystal and still carry more. H, B, C, N and O were made to travel only as interstitials. This sort missed its lab check, of activation energies in metals. Differences between guests in one metal were off by 0.41 eV, or 148% of their measured size. Differences between metals' self-diffusion were off by 0.50 eV, or 54% of their measured size. Most guests' measurements are of the triple product, which includes segregation, and were compared with the route's top over the guest in the perfect crystal. The median of three of our higher-energy boundaries stood for a polycrystal. Each was taken in its easiest direction, though a real polycrystal needs the harder ones too."], "members": [{"member": "Al (fcc)", "r²SCAN": -1.77, "PBEsol": -1.79, "RPBE": -1.52}, {"member": "Cu (fcc)", "r²SCAN": -1.13, "PBEsol": -1.21, "RPBE": -0.99}, {"member": "Rh (fcc)", "r²SCAN": -1.83, "PBEsol": -2.06, "RPBE": -1.68}, {"member": "Ag (fcc)", "note": "For Ni in place of Ag, with one Ag vacancy, at the boundary: in this narrow cell it can travel through its periodic image, by a closed row of displaced atoms or by leaving a part of itself behind, which is no lone defect's route. Such forms, and the hops whose proposed paths do so, were set aside. ", "r²SCAN": -0.99, "PBEsol": -1.2, "RPBE": -0.85}], "agreement": {"margin": 0.05, "all methods": {"on_each_member's_sign": {"agree": 4, "disagree": 0}, "on_each_pair's_order": {"agree": 5, "disagree": 0, "too_close_to_tell": 1}}, "PBEsol against r²SCAN": {"on_each_member's_sign": {"agree": 4, "disagree": 0}, "on_each_pair's_order": {"agree": 5, "disagree": 0, "too_close_to_tell": 1}, "mean_difference": -0.135, "mean_absolute_difference_as_percent_of_the_mean_size": 9.4, "mean_absolute_difference_in_changes_between_members_as_percent_of_their_mean_size": 24.1}, "RPBE against r²SCAN": {"on_each_member's_sign": {"agree": 4, "disagree": 0}, "on_each_pair's_order": {"agree": 6, "disagree": 0}, "mean_difference": 0.17, "mean_absolute_difference_as_percent_of_the_mean_size": 11.9, "mean_absolute_difference_in_changes_between_members_as_percent_of_their_mean_size": 10.8}}}]}